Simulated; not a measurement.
{"material": "R-3m RbErO₂(10-11) on I-42d CdGeAs₂(110)", "family": "junctions of semiconductors and insulators", "design": {"substrate": "CdGeAs2", "film": "RbErO2", "fit": 1}, "method": "One abrupt interface between two stoichiometric slabs in vacuum, at 0 K, with the film strained to the substrate. Indices are on the axes of each space group's standard setting. Each crystal was relaxed beforehand in r²SCAN+rVV10 in VASP. The learned potential PET-MAD ranked its faces and endings, and with D3 chose the arrangement, and but for magnetic metals and some other magnets set the film's thinning and inner displacements and each slab's far face, which DFT holds as they are. r²SCAN+rVV10 in our DFT code (PAW, 480 eV, dipole correction) relaxed up to 6 Å on each side of the interface, and the same atoms of each slab alone, for up to three pairs of endings. The values are those of the pair with the highest work of separation less the cost of its two cuts, which is the potential's less what the bare slabs gain in DFT. Band edges are those of the unstrained bulk crystals in HSE06, plus any spin–orbit shift from r²SCAN in VASP, lined up by the atoms' potentials in each slab's middle, and followed to the interface along any field there.", "check_against_measurements": {"summary": "The valence offsets were compared with published measurements on 103 pairs, whatever face was measured, and the conduction offsets on 40, many of them derived from measured gaps. They were 0.91 and 0.93 eV off (root mean square). Half of the valence offsets were within 0.38 eV, but 19 missed by over 1 eV, and the worst by 3.9 eV. Sorted afterwards, those with a face that is said to be made neutral by a partly filled plane, or with a warning of a field, did no better than predicting no change, and those with a gap of over 6 eV were about 1.2 eV off. The work and the dipole are unchecked. About a fifth of the library was added after this comparison: most of its magnets, ordered alloys and semimetals, every crystal of over 24 atoms, and those with Pr, Nd or a noble gas.", "properties": {"valence offset": {"bar": "missed, with a mean error in a change of 0.92 eV, against a bar of 0.35 and 1.76 for predicting no change", "least_change_taken_as_resolved": "0.95 eV"}, "conduction offset": {"bar": "missed, with a mean error in a change of 0.70 eV, against a bar of 0.35 and 1.42 for predicting no change", "least_change_taken_as_resolved": "0.95 eV"}}}, "known_limit": "Where our DFT code holds a lanthanide's 4f shell in the core, it uses pslibrary's PAW files with an added f projector. That projector was set by agreement with VASP, so a repeat in VASP isn't wholly independent. Our DFT code often warns that a k-mesh, which is shifted off Γ, lacks the crystal's symmetry. For 107 bulk crystals with that warning, the HSE06 gaps were within 0.1 eV of VASP's. Its effect on the slabs is untested.", "warnings": ["The 4f electrons of Er are held in the core, as for a trivalent atom, by pslibrary's PAW files with an added f projector that was set by agreement with VASP.", "Nothing tests how far the two crystals would react in time, or whether this interface could be grown. Other faces, endings or oxygen contents can give very different values."], "caution": "Some of these results are doubtful; see the notes after them.", "substrate": {"formula": "CdGeAs2", "space_group": "I-42d", "lattice_lengths_A": [5.96, 5.96, 11.266], "face": "(110)", "cells_in_the_ending": 1, "outer_planes_before_relaxing": "CdGeAs₂, CdGeAs₂ at 2.2 Å", "on_the_relaxed_bare_face": "each element's outermost atom lies at a depth of 0.0 Å for As, 0.9 Å for Cd and 1.0 Å for Ge", "hse06_gap_eV": 0.45, "r2scan_rvv10_gap_without_spin_orbit_coupling_eV": 0.15, "spin_orbit_coupling_included": true, "bare_ionisation_energy_eV": 5.09, "bare_electron_affinity_eV": 4.63}, "film": {"formula": "RbErO2", "space_group": "R-3m", "lattice_lengths_A": [3.425, 3.425, 19.4], "face": "(10-11)", "cells_in_the_ending": 2, "outer_planes_before_relaxing": "Rb, O₂ at 0.7 Å, Er₂ at 1.5 Å, O₂ at 2.3 Å", "on_the_relaxed_bare_face": "each element's outermost atom lies at a depth of 0.0 Å for Rb, 1.5 Å for O and 2.3 Å for Er", "note": "The lattice lengths are the unstrained crystal's, and the bare levels the strained film's.", "hse06_gap_eV": 5.09, "r2scan_rvv10_gap_without_spin_orbit_coupling_eV": 4.09, "spin_orbit_coupling_included": true, "bare_ionisation_energy_eV": 3.97, "bare_electron_affinity_eV": -1.12}, "fit": "2 cells of RbErO₂(10-11) on 1 of CdGeAs₂(110), with [1-210] along [1-11], in 47.5 Å² and 100 atoms; the film is strained by +4.7% and +1.2% in the plane and −1.8% along its normal", "values": {"valence_offset_eV": -3.01, "conduction_offset_eV": 1.63, "work_of_separation_J_per_m2": 0.75, "shortest_distance_across_A": 1.94, "interface_dipole_eV": -4.13, "alignment": "straddling (type I), with the lower conduction edge in CdGeAs₂ and the higher valence edge in CdGeAs₂"}, "standard_errors": {}, "definitions": {"valence_offset_eV": "The film's valence edge less the substrate's.", "conduction_offset_eV": "The film's conduction edge less the substrate's.", "work_of_separation_J_per_m2": "The energy to part the interface into two relaxed slabs, with the film still strained.", "shortest_distance_across_A": "The shortest distance between an atom of the substrate and one of the film.", "interface_dipole_eV": "How far joining raises the film's levels against the substrate's, from where a common vacuum level puts them."}, "search": ["the learned potential PET-MAD, with D3's dispersion, relaxed 32 placings, and has a work of separation of 0.74 J/m² for this one", "CdGeAs₂ ends, before relaxing and in one cell of its face, in CdGeAs₂, CdGeAs₂ at 2.2 Å", "RbErO₂(10-11) is made neutral by a partly filled outer plane, and ends, before relaxing and in 2 cells of its face, in Rb, O₂ at 0.7 Å, Er₂ at 1.5 Å, O₂ at 2.3 Å", "the potential has no spin, and was given Y in place of Er"], "other_endings": [], "bonding": "shortest distance across 1.94 Å (O–As, the film's atom first); contacts within 1.17 times their covalent radii and 0.7 Å of both atoms' shortest: O–As 2.1 per nm² at 1.94 Å, O–Cd 2.1 per nm² at 2.26 Å, Rb–As 4.2 per nm² at 3.31–3.46 Å, Rb–Ge 2.1 per nm² at 3.33 Å, Er–As 2.1 per nm² at 3.48 Å", "structure": {"cell_A": [[7.035, 0.0, 0.0], [-1.986, 6.749, 0.0], [0.0, 0.0, 57.6]], "symbols": "As Cd Ge As As Cd Ge As As Cd Ge As As Cd Ge As As Cd Ge As As Cd Ge As As Cd Ge As As Cd Ge As As Cd Ge As As Cd Ge As As Cd Ge As Rb O O Er Er O O Rb Rb O O Er Er O O Rb Rb O O Er Er O O Rb Rb O O Er Er O O Rb Rb O O Er Er O O Rb Rb O O Er Er O O Rb Rb O O Er Er O O Rb", "substrate_atoms": 44, "positions_from_the_learned_potential_A": [[2.6, 6.12, 6.7], [2.2, 3.68, 7.58], [6.55, 0.16, 7.63], [-0.2, 2.53, 7.12], [-0.9, 5.86, 9.12], [1.62, 6.72, 9.14], [6.01, 3.42, 9.23], [3.71, 2.6, 9.42], [0.17, 2.64, 11.25], [0.01, 0.01, 11.38], [2.5, 3.36, 11.38], [2.59, 5.81, 11.46], [3.58, 2.43, 13.35], [6.04, 3.37, 13.47], [3.52, 0.0, 13.47], [-0.79, 6.0, 13.59], [2.73, 6.0, 15.46], [2.52, 3.37, 15.58], [7.03, 0.0, 15.58], [0.06, 2.43, 15.7], [-0.93, 5.81, 17.57], [3.52, 0.0, 17.69], [6.04, 3.37, 17.69], [3.72, 2.63, 17.81], [0.21, 2.63, 19.67], [7.03, 0.0, 19.8], [2.52, 3.37, 19.8], [2.59, 5.81, 19.92], [3.58, 2.43, 21.78], [6.04, 3.37, 21.9], [3.52, 0.0, 21.9], [-0.79, 6.0, 22.02], [2.74, 5.96, 23.84], [2.54, 3.32, 23.98], [7.01, 0.05, 24.01], [0.04, 2.49, 24.2], [-1.09, 5.81, 26.07], [1.45, 6.58, 26.04], [5.89, 3.33, 26.22], [3.64, 2.46, 26.21], [0.09, 2.95, 28.34], [0.21, 0.25, 28.33], [1.94, 4.09, 27.1], [2.85, 5.89, 28.61], [-1.27, 6.34, 50.9], [2.42, 0.87, 49.24], [6.07, 0.9, 49.26], [4.25, 1.9, 48.42], [0.74, 2.0, 48.35], [5.97, 3.35, 47.68], [2.51, 3.32, 47.67], [0.67, 5.57, 47.3], [4.16, 5.56, 47.28], [4.26, 1.22, 46.35], [0.73, 1.25, 46.31], [6.0, 2.57, 45.54], [2.5, 2.56, 45.54], [0.73, 3.84, 44.76], [4.25, 3.84, 44.75], [2.38, 6.19, 44.06], [-1.13, 6.19, 44.06], [6.02, 1.71, 43.4], [2.5, 1.71, 43.4], [0.73, 3.05, 42.62], [4.25, 3.05, 42.62], [2.48, 4.39, 41.85], [-1.04, 4.39, 41.85], [4.13, 6.65, 41.19], [0.61, 6.65, 41.19], [0.73, 2.18, 40.53], [4.25, 2.18, 40.53], [2.47, 3.51, 39.75], [5.99, 3.51, 39.75], [4.22, 4.85, 38.97], [0.7, 4.85, 38.97], [0.82, 0.37, 38.31], [4.34, 0.37, 38.31], [2.47, 2.64, 37.65], [5.99, 2.64, 37.65], [4.22, 3.97, 36.87], [0.7, 3.97, 36.87], [-1.07, 5.31, 36.09], [2.44, 5.31, 36.09], [2.56, 0.83, 35.43], [6.08, 0.83, 35.43], [4.22, 3.2, 34.71], [0.7, 3.19, 34.7], [-1.05, 4.49, 33.97], [2.44, 4.46, 33.94], [0.7, 5.73, 33.09], [4.2, 5.82, 33.15], [4.34, 1.4, 32.48], [0.73, 1.51, 32.09], [5.92, 3.74, 31.82], [2.52, 3.71, 31.73], [0.64, 4.95, 31.0], [4.27, 5.07, 31.13], [2.4, 6.32, 30.42], [-1.01, 6.25, 30.28], [3.35, 1.96, 29.39]], "relaxed_positions_A": [[2.6, 6.12, 6.7], [2.2, 3.68, 7.58], [6.55, 0.16, 7.63], [-0.2, 2.53, 7.12], [-0.9, 5.86, 9.12], [1.62, 6.72, 9.14], [6.01, 3.42, 9.23], [3.71, 2.6, 9.42], [0.17, 2.64, 11.25], [0.01, 0.01, 11.38], [2.5, 3.36, 11.38], [2.59, 5.81, 11.46], [3.58, 2.43, 13.35], [6.04, 3.37, 13.47], [3.52, 0.0, 13.47], [-0.79, 6.0, 13.59], [2.73, 6.0, 15.46], [2.52, 3.37, 15.58], [7.03, 0.0, 15.58], [0.06, 2.43, 15.7], [-0.93, 5.81, 17.57], [3.52, 0.0, 17.69], [6.04, 3.37, 17.69], [3.72, 2.63, 17.81], [0.21, 2.63, 19.67], [7.03, 0.0, 19.8], [2.52, 3.37, 19.8], [2.59, 5.81, 19.92], [3.58, 2.43, 21.78], [6.04, 3.37, 21.9], [3.52, 0.0, 21.9], [-0.79, 6.0, 22.02], [2.76, 5.95, 23.83], [2.54, 3.3, 24.01], [7.02, 0.04, 24.01], [0.03, 2.47, 24.18], [-1.08, 5.8, 26.05], [1.45, 6.55, 26.03], [5.9, 3.32, 26.18], [3.65, 2.44, 26.24], [0.09, 2.93, 28.29], [0.12, 0.17, 28.33], [2.04, 4.09, 27.22], [2.66, 5.97, 28.69], [-1.26, 6.39, 50.81], [2.44, 0.92, 49.16], [6.08, 0.95, 49.17], [4.26, 1.95, 48.34], [0.75, 2.05, 48.26], [5.99, 3.4, 47.6], [2.52, 3.37, 47.58], [0.69, 5.63, 47.21], [4.18, 5.61, 47.19], [4.27, 1.27, 46.26], [0.74, 1.3, 46.23], [6.02, 2.62, 45.46], [2.52, 2.61, 45.45], [0.74, 3.89, 44.67], [4.26, 3.89, 44.67], [2.4, 6.24, 43.98], [-1.12, 6.24, 43.98], [6.04, 1.77, 43.32], [2.52, 1.77, 43.32], [0.74, 3.1, 42.54], [4.26, 3.1, 42.54], [2.49, 4.44, 41.76], [-1.03, 4.44, 41.76], [4.14, 6.71, 41.1], [0.62, 6.71, 41.1], [0.74, 2.23, 40.44], [4.26, 2.23, 40.44], [2.49, 3.56, 39.66], [6.01, 3.56, 39.66], [4.23, 4.9, 38.88], [0.72, 4.9, 38.88], [0.83, 0.42, 38.22], [4.35, 0.42, 38.22], [2.49, 2.69, 37.56], [6.0, 2.69, 37.56], [4.23, 4.03, 36.78], [0.71, 4.03, 36.78], [-1.06, 5.36, 36.0], [2.46, 5.36, 36.0], [2.58, 0.88, 35.34], [6.09, 0.88, 35.34], [4.23, 3.26, 34.68], [0.72, 3.25, 34.67], [-1.04, 4.53, 33.93], [2.45, 4.5, 33.89], [0.7, 5.75, 33.08], [4.23, 5.82, 33.14], [4.35, 1.46, 32.49], [0.71, 1.53, 32.1], [5.95, 3.78, 31.83], [2.52, 3.73, 31.75], [0.64, 5.0, 31.03], [4.28, 5.08, 31.14], [2.45, 6.34, 30.59], [-1.02, 6.24, 30.31], [3.18, 1.91, 29.47]], "largest_force_eV_per_A": 0.058}, "notes_on_the_results": {"warnings": ["The slab of RbErO₂ carries a field, by which its levels are put 0.17 eV lower at the interface than in its middle. The values are less sure for that.", "In the slab of RbErO₂, the elements' potentials have shifted from the bulk's by amounts that differ by 0.35 eV, and their mean places its edges.", "Alone, the slab of RbErO₂ has states deep in its gap, as a face that isn't fully reconstructed does. Its bare levels, the dipole and the work may therefore be far from a real surface's, and so may the line-up where the crystals hardly bond.", "The joined cell has rearranged, moving an atom of Ge in CdGeAs₂ by 1.3 Å, and another search could end elsewhere.", "Alone, the slab of RbErO₂ has rearranged, moving an atom of Rb by 1.3 Å. Its bare levels are that slab's, and the work is measured against it."]}, "run_times": ["structure search with the learned potential PET-MAD and D3 (100 atoms): 161 s on 16 vCPUs (AMD EPYC).", "r²SCAN+rVV10 potentials and edges of a bulk crystal in our DFT code, 2 runs (4 to 8 atoms): 5 to 8 s each on 16 vCPUs (AMD EPYC).", "HSE06 band edges of a bulk crystal in our DFT code (8 atoms): 21 s on 16 vCPUs (AMD EPYC).", "HSE06 band edges of a bulk crystal in our DFT code (4 atoms): 30 s on 16 vCPUs (Intel Xeon).", "r²SCAN+rVV10 relaxation of a slab in our DFT code (100 atoms): 4,812 s on 16 vCPUs (Intel Xeon).", "r²SCAN+rVV10 single point of a slab in our DFT code, 3 runs (44 to 100 atoms): 27 to 182 s each on 16 vCPUs (AMD EPYC, Intel Xeon).", "r²SCAN+rVV10 relaxation of a slab in our DFT code, 2 runs (44 to 56 atoms): 100 to 229 s each on 16 vCPUs (Intel Xeon)."]}